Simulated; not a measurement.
{"material": "R3m GeTe(11-20) on P6₃/m Si₃N₄(11-20)", "family": "junctions of semiconductors and insulators", "design": {"substrate": "Si3N4", "film": "GeTe", "fit": 1}, "method": "One abrupt interface between two stoichiometric slabs in vacuum, at 0 K, with the film strained to the substrate. Indices are on the axes of each space group's standard setting. Each crystal was relaxed beforehand in r²SCAN+rVV10 in VASP. The learned potential PET-MAD ranked its faces and endings, and with D3 chose the arrangement, and but for magnetic metals and some other magnets set the film's thinning and inner displacements and each slab's far face, which DFT holds as they are. r²SCAN+rVV10 in our DFT code (PAW, 480 eV, dipole correction) relaxed up to 6 Å on each side of the interface, and the same atoms of each slab alone, for up to three pairs of endings. The values are those of the pair with the highest work of separation less the cost of its two cuts, which is the potential's less what the bare slabs gain in DFT. Band edges are those of the unstrained bulk crystals in HSE06, plus any spin–orbit shift, lined up by the atoms' potentials in each slab's middle, and followed to the interface along any field there. The spin–orbit shifts of GeTe are HSE06's own, on that build. They're how far the whole zone's edges move, against the mean potential, when the coupling is turned on.", "check_against_measurements": {"summary": "The valence offsets were compared with published measurements on 103 pairs, whatever face was measured, and the conduction offsets on 40, many of them derived from measured gaps. They were 0.91 and 0.93 eV off (root mean square). Half of the valence offsets were within 0.38 eV, but 19 missed by over 1 eV, and the worst by 3.9 eV. Sorted afterwards, those with a face that is said to be made neutral by a partly filled plane, or with a warning of a field, did no better than predicting no change, and those with a gap of over 6 eV were about 1.2 eV off. The work and the dipole are unchecked. About a fifth of the library was added after this comparison: most of its magnets, ordered alloys and semimetals, every crystal of over 24 atoms, and those with Pr, Nd or a noble gas.", "properties": {"valence offset": {"bar": "missed, with a mean error in a change of 0.92 eV, against a bar of 0.35 and 1.76 for predicting no change", "least_change_taken_as_resolved": "0.95 eV"}, "conduction offset": {"bar": "missed, with a mean error in a change of 0.70 eV, against a bar of 0.35 and 1.42 for predicting no change", "least_change_taken_as_resolved": "0.95 eV"}}}, "known_limit": "Our DFT code often warns that a k-mesh, which is shifted off Γ, lacks the crystal's symmetry. For 107 bulk crystals with that warning, the HSE06 gaps were within 0.1 eV of VASP's. Its effect on the slabs is untested.", "warnings": ["Nothing tests how far the two crystals would react in time, or whether this interface could be grown. Other faces, endings or oxygen contents can give very different values."], "caution": "Some of these results are doubtful; see the notes after them.", "substrate": {"formula": "Si3N4", "space_group": "P6_3/m", "lattice_lengths_A": [7.597, 7.597, 2.903], "face": "(11-20)", "cells_in_the_ending": 1, "outer_planes_before_relaxing": "N, Si₂N at 1.0 Å, N at 1.4 Å, SiN₂ at 2.4 Å (the cut goes through a plane of Si₂N₂, and leaves it partly filled, with N)", "on_the_relaxed_bare_face": "each element's outermost atom lies at a depth of 0.0 Å for N and 0.6 Å for Si", "hse06_gap_eV": 5.78, "r2scan_rvv10_gap_without_spin_orbit_coupling_eV": 4.97, "spin_orbit_coupling_included": false, "bare_ionisation_energy_eV": 10.04, "bare_electron_affinity_eV": 4.26}, "film": {"formula": "GeTe", "space_group": "R3m", "lattice_lengths_A": [4.177, 4.177, 10.751], "face": "(11-20)", "cells_in_the_ending": 1, "outer_planes_before_relaxing": "GeTe, GeTe at 2.1 Å", "on_the_relaxed_bare_face": "each element's outermost atom lies at a depth of 0.0 Å for Te and 0.4 Å for Ge", "note": "The lattice lengths are the unstrained crystal's, and the bare levels the strained film's.", "hse06_gap_eV": 0.6, "r2scan_rvv10_gap_without_spin_orbit_coupling_eV": 0.55, "spin_orbit_coupling_included": true, "bare_ionisation_energy_eV": 4.62, "bare_electron_affinity_eV": 4.02}, "fit": "3 cells of GeTe(11-20) on 2 of Si₃N₄(11-20), with [2-201] along [0001], in 76.4 Å² and 206 atoms; the film is strained by +2.5% and −4.2% in the plane and −0.7% along its normal", "values": {"valence_offset_eV": 3.11, "conduction_offset_eV": -2.07, "work_of_separation_J_per_m2": 1.69, "shortest_distance_across_A": 1.94, "interface_dipole_eV": -2.31, "alignment": "straddling (type I), with the lower conduction edge in GeTe and the higher valence edge in GeTe"}, "standard_errors": {"valence_offset_eV": 0.05, "conduction_offset_eV": 0.05, "interface_dipole_eV": 0.05}, "definitions": {"valence_offset_eV": "The film's valence edge less the substrate's.", "conduction_offset_eV": "The film's conduction edge less the substrate's.", "work_of_separation_J_per_m2": "The energy to part the interface into two relaxed slabs, with the film still strained.", "shortest_distance_across_A": "The shortest distance between an atom of the substrate and one of the film.", "interface_dipole_eV": "How far joining raises the film's levels against the substrate's, from where a common vacuum level puts them.", "standard_errors": "Rough allowances for tied endings, a field in a slab, charge in r²SCAN's bands or a semimetal's gap on the k-mesh. They aren't statistical, and leave out the method's own error."}, "search": ["the learned potential PET-MAD, with D3's dispersion, relaxed 32 placings of 2 pairs of endings, and has a work of separation of 1.69 J/m² for this one", "Si₃N₄ ends, before relaxing and in one cell of its face, in N, Si₂N at 1.0 Å, N at 1.4 Å, SiN₂ at 2.4 Å (the cut goes through a plane of Si₂N₂, and leaves it partly filled, with N)", "GeTe ends, before relaxing and in one cell of its face, in GeTe, GeTe at 2.1 Å"], "other_endings": ["in the same DFT with Si₃N₄ ending in Si₂N, N at 1.1 Å, N at 1.4 Å, SiN₂ at 2.3 Å (the cut goes through a plane of Si₂N₂, and leaves it partly filled, with Si₂N), which ranks 1.15 J/m² behind: valence offset +0.47 eV, conduction offset −4.72 eV, dipole −1.31 eV and work of separation 1.02 J/m², with a bare ionisation energy of 6.40 eV for Si₃N₄ and Ge–Si nearest across (its joined cell's furthest atom, of Ge, moved 0.75 Å; less sure, for next to no gap in the joined cell and states deep in a bare slab's gap)"], "bonding": "shortest distance across 1.94 Å (Ge–N, the film's atom first); contacts within 1.17 times their covalent radii and 0.7 Å of both atoms' shortest: Ge–N 3.9 per nm² at 1.94–2.03 Å, Te–N 1.3 per nm² at 2.17 Å, Ge–Si 1.3 per nm² at 2.49 Å, Te–Si 1.3 per nm² at 2.53 Å", "structure": {"cell_A": [[5.805, 0.0, 0.0], [0.0, 13.159, 0.0], [0.0, 0.0, 56.0]], "symbols": "N Si N Si N Si N N Si N N Si N Si Si N Si N N Si N N Si N N Si N Si Si N Si N N Si N N Si N N Si N Si Si N Si N N Si N N Si N N Si N Si Si N Si N N Si N N Si N Si N Si N N Si N Si N Si N N Si N N Si N Si Si N Si N N Si N N Si N N Si N Si Si N Si N N Si N N Si N N Si N Si Si N Si N N Si N N Si N N Si N Si Si N Si N N Si N N Si N Si N Si N Ge Te Ge Te Ge Te Ge Te Ge Te Ge Te Ge Te Ge Te Ge Te Ge Te Ge Te Ge Te Ge Te Ge Te Ge Te Ge Te Ge Te Ge Te Ge Te Ge Te Ge Te Ge Te Ge Te Ge Te Ge Te Ge Te Ge Te Ge Te Ge Te Ge Te Ge Te Ge Te Ge Te", "substrate_atoms": 140, "positions_from_the_learned_potential_A": [[2.18, 8.69, 7.12], [0.72, 8.3, 7.7], [0.72, 6.36, 7.99], [2.18, 5.62, 8.4], [0.72, 2.19, 8.43], [2.18, 2.52, 9.1], [2.17, 4.36, 9.46], [0.72, 8.64, 9.54], [0.73, 10.05, 10.4], [2.18, 10.93, 10.6], [2.18, 2.01, 10.85], [0.73, 7.56, 10.84], [2.18, 6.65, 10.97], [2.18, 4.88, 11.07], [0.72, 1.58, 11.65], [0.72, 12.98, 11.88], [2.18, 12.09, 11.94], [0.73, 4.54, 11.91], [0.73, 8.87, 12.13], [2.18, 9.28, 13.09], [2.18, 10.97, 13.28], [0.73, 2.19, 13.28], [0.73, 3.91, 13.5], [2.18, 4.41, 14.31], [2.18, 8.55, 14.65], [0.73, 1.15, 14.66], [2.18, 0.2, 14.69], [2.18, 11.64, 14.88], [0.73, 8.1, 15.49], [0.73, 6.38, 15.68], [2.18, 5.43, 15.7], [0.73, 11.19, 15.71], [0.73, 2.17, 16.06], [2.18, 2.67, 16.87], [2.18, 4.39, 17.08], [0.73, 8.77, 17.08], [0.73, 10.49, 17.3], [2.18, 10.99, 18.1], [2.18, 1.97, 18.45], [0.73, 7.73, 18.46], [2.18, 6.78, 18.49], [2.18, 5.06, 18.67], [0.73, 1.52, 19.29], [0.73, 12.96, 19.47], [2.18, 12.01, 19.5], [0.73, 4.61, 19.51], [0.73, 8.75, 19.86], [2.18, 9.25, 20.67], [2.17, 10.97, 20.87], [0.71, 2.17, 20.89], [0.69, 3.87, 21.07], [2.16, 4.23, 22.05], [2.19, 8.63, 22.28], [0.69, 1.11, 22.26], [2.15, 0.19, 22.28], [2.16, 11.62, 22.47], [0.74, 8.2, 23.1], [0.74, 6.46, 23.13], [2.2, 5.59, 23.27], [0.71, 11.2, 23.31], [0.67, 2.19, 23.64], [2.13, 3.07, 23.68], [2.2, 4.47, 24.56], [0.77, 8.82, 24.71], [0.72, 10.54, 24.93], [2.18, 10.95, 25.72], [0.85, 7.7, 26.02], [2.31, 6.77, 25.89], [2.31, 5.06, 26.18], [0.83, 4.75, 27.0], [5.08, 8.69, 7.12], [3.63, 8.3, 7.7], [3.63, 6.36, 7.99], [5.08, 5.62, 8.4], [3.63, 2.19, 8.43], [5.08, 2.52, 9.1], [5.08, 4.36, 9.46], [3.63, 8.64, 9.54], [3.63, 10.05, 10.4], [5.08, 10.93, 10.6], [5.08, 2.01, 10.85], [3.63, 7.56, 10.84], [5.08, 6.65, 10.97], [5.08, 4.88, 11.07], [3.63, 1.58, 11.65], [3.63, 12.98, 11.88], [5.08, 12.09, 11.94], [3.63, 4.54, 11.91], [3.63, 8.87, 12.13], [5.08, 9.28, 13.09], [5.08, 10.97, 13.28], [3.63, 2.19, 13.28], [3.63, 3.91, 13.5], [5.08, 4.41, 14.31], [5.08, 8.55, 14.65], [3.63, 1.15, 14.66], [5.08, 0.2, 14.69], [5.08, 11.64, 14.88], [3.63, 8.1, 15.49], [3.63, 6.38, 15.68], [5.08, 5.43, 15.7], [3.63, 11.19, 15.71], [3.63, 2.17, 16.06], [5.08, 2.67, 16.87], [5.08, 4.39, 17.08], [3.63, 8.77, 17.08], [3.63, 10.49, 17.3], [5.08, 10.99, 18.1], [5.08, 1.97, 18.45], [3.63, 7.73, 18.46], [5.08, 6.78, 18.49], [5.08, 5.06, 18.67], [3.63, 1.52, 19.29], [3.63, 12.96, 19.47], [5.08, 12.01, 19.5], [3.63, 4.61, 19.51], [3.63, 8.75, 19.86], [5.08, 9.25, 20.67], [5.08, 10.96, 20.87], [3.63, 2.18, 20.87], [3.65, 3.87, 21.07], [5.08, 4.42, 21.85], [5.09, 8.65, 22.28], [3.62, 1.11, 22.24], [5.06, 0.18, 22.3], [5.07, 11.61, 22.47], [3.65, 8.2, 23.11], [3.66, 6.45, 23.13], [5.1, 5.49, 23.21], [3.61, 11.2, 23.31], [3.6, 2.21, 23.58], [5.0, 2.73, 24.52], [5.16, 4.46, 24.56], [3.67, 8.83, 24.71], [3.63, 10.54, 24.92], [5.07, 11.03, 25.71], [3.73, 7.75, 26.06], [5.17, 6.83, 25.92], [5.19, 5.14, 26.16], [3.77, 4.56, 26.9], [5.06, 2.73, 48.49], [1.93, 2.7, 48.88], [2.03, 0.65, 47.0], [4.87, 0.48, 46.71], [5.05, 2.94, 44.54], [1.99, 2.7, 44.67], [2.08, 0.85, 42.6], [4.89, 0.54, 42.6], [4.98, 3.04, 40.53], [1.99, 2.73, 40.53], [2.08, 0.85, 38.45], [4.89, 0.54, 38.46], [4.98, 3.04, 36.38], [1.99, 2.73, 36.38], [2.08, 0.85, 34.31], [4.89, 0.54, 34.31], [5.04, 3.01, 32.18], [2.08, 2.67, 32.24], [2.47, 0.82, 30.27], [5.06, 0.73, 30.36], [4.34, 2.63, 27.17], [1.77, 2.3, 28.27], [5.06, 7.12, 48.49], [1.93, 7.09, 48.88], [2.03, 5.04, 47.0], [4.87, 4.87, 46.71], [5.05, 7.32, 44.54], [1.99, 7.08, 44.67], [2.08, 5.23, 42.6], [4.89, 4.92, 42.6], [4.98, 7.42, 40.53], [1.99, 7.12, 40.53], [2.08, 5.23, 38.45], [4.89, 4.92, 38.46], [4.98, 7.42, 36.38], [1.99, 7.12, 36.38], [2.08, 5.23, 34.31], [4.89, 4.92, 34.31], [4.37, 7.27, 30.95], [1.93, 7.06, 32.2], [1.24, 5.08, 28.96], [4.6, 4.68, 30.07], [3.57, 8.23, 28.5], [0.94, 8.43, 28.42], [5.06, 11.5, 48.49], [1.93, 11.47, 48.88], [2.03, 9.42, 47.0], [4.87, 9.25, 46.71], [5.05, 11.71, 44.54], [1.99, 11.47, 44.67], [2.08, 9.62, 42.6], [4.89, 9.31, 42.6], [4.98, 11.81, 40.53], [1.99, 11.5, 40.53], [2.08, 9.62, 38.45], [4.89, 9.31, 38.46], [4.98, 11.81, 36.38], [1.99, 11.5, 36.38], [2.08, 9.62, 34.31], [4.89, 9.31, 34.31], [4.93, 11.86, 32.27], [1.9, 11.52, 32.36], [1.69, 11.66, 29.45], [4.18, 10.68, 29.24], [4.96, 12.36, 27.08], [2.12, 12.89, 26.61]], "relaxed_positions_A": [[2.18, 8.69, 7.12], [0.72, 8.3, 7.7], [0.72, 6.36, 7.99], [2.18, 5.62, 8.4], [0.72, 2.19, 8.43], [2.18, 2.52, 9.1], [2.17, 4.36, 9.46], [0.72, 8.64, 9.54], [0.73, 10.05, 10.4], [2.18, 10.93, 10.6], [2.18, 2.01, 10.85], [0.73, 7.56, 10.84], [2.18, 6.65, 10.97], [2.18, 4.88, 11.07], [0.72, 1.58, 11.65], [0.72, 12.98, 11.88], [2.18, 12.09, 11.94], [0.73, 4.54, 11.91], [0.73, 8.87, 12.13], [2.18, 9.28, 13.09], [2.18, 10.97, 13.28], [0.73, 2.19, 13.28], [0.73, 3.91, 13.5], [2.18, 4.41, 14.31], [2.18, 8.55, 14.65], [0.73, 1.15, 14.66], [2.18, 0.2, 14.69], [2.18, 11.64, 14.88], [0.73, 8.1, 15.49], [0.73, 6.38, 15.68], [2.18, 5.43, 15.7], [0.73, 11.19, 15.71], [0.73, 2.17, 16.06], [2.18, 2.67, 16.87], [2.18, 4.39, 17.08], [0.73, 8.77, 17.08], [0.73, 10.49, 17.3], [2.18, 10.99, 18.1], [2.18, 1.97, 18.45], [0.73, 7.73, 18.46], [2.18, 6.78, 18.49], [2.18, 5.06, 18.67], [0.73, 1.52, 19.29], [0.73, 12.96, 19.47], [2.18, 12.01, 19.5], [0.73, 4.61, 19.51], [0.73, 8.75, 19.86], [2.18, 9.25, 20.67], [2.17, 10.96, 20.86], [0.71, 2.18, 20.88], [0.69, 3.87, 21.09], [2.17, 4.24, 22.05], [2.19, 8.62, 22.27], [0.69, 1.11, 22.27], [2.15, 0.19, 22.25], [2.16, 11.62, 22.47], [0.73, 8.2, 23.11], [0.73, 6.46, 23.14], [2.19, 5.59, 23.31], [0.71, 11.19, 23.3], [0.67, 2.19, 23.63], [2.14, 3.05, 23.72], [2.19, 4.46, 24.59], [0.76, 8.82, 24.71], [0.71, 10.54, 24.94], [2.16, 10.97, 25.72], [0.83, 7.69, 26.01], [2.3, 6.76, 25.87], [2.29, 5.05, 26.21], [0.81, 4.77, 27.03], [5.08, 8.69, 7.12], [3.63, 8.3, 7.7], [3.63, 6.36, 7.99], [5.08, 5.62, 8.4], [3.63, 2.19, 8.43], [5.08, 2.52, 9.1], [5.08, 4.36, 9.46], [3.63, 8.64, 9.54], [3.63, 10.05, 10.4], [5.08, 10.93, 10.6], [5.08, 2.01, 10.85], [3.63, 7.56, 10.84], [5.08, 6.65, 10.97], [5.08, 4.88, 11.07], [3.63, 1.58, 11.65], [3.63, 12.98, 11.88], [5.08, 12.09, 11.94], [3.63, 4.54, 11.91], [3.63, 8.87, 12.13], [5.08, 9.28, 13.09], [5.08, 10.97, 13.28], [3.63, 2.19, 13.28], [3.63, 3.91, 13.5], [5.08, 4.41, 14.31], [5.08, 8.55, 14.65], [3.63, 1.15, 14.66], [5.08, 0.2, 14.69], [5.08, 11.64, 14.88], [3.63, 8.1, 15.49], [3.63, 6.38, 15.68], [5.08, 5.43, 15.7], [3.63, 11.19, 15.71], [3.63, 2.17, 16.06], [5.08, 2.67, 16.87], [5.08, 4.39, 17.08], [3.63, 8.77, 17.08], [3.63, 10.49, 17.3], [5.08, 10.99, 18.1], [5.08, 1.97, 18.45], [3.63, 7.73, 18.46], [5.08, 6.78, 18.49], [5.08, 5.06, 18.67], [3.63, 1.52, 19.29], [3.63, 12.96, 19.47], [5.08, 12.01, 19.5], [3.63, 4.61, 19.51], [3.63, 8.75, 19.86], [5.08, 9.25, 20.67], [5.07, 10.96, 20.86], [3.63, 2.18, 20.87], [3.65, 3.87, 21.09], [5.08, 4.43, 21.86], [5.09, 8.63, 22.27], [3.61, 1.11, 22.25], [5.06, 0.18, 22.27], [5.06, 11.61, 22.48], [3.65, 8.19, 23.11], [3.66, 6.45, 23.14], [5.1, 5.48, 23.25], [3.61, 11.2, 23.3], [3.6, 2.21, 23.58], [5.01, 2.69, 24.61], [5.15, 4.43, 24.58], [3.66, 8.84, 24.71], [3.61, 10.55, 24.94], [5.06, 11.06, 25.7], [3.71, 7.76, 26.06], [5.15, 6.82, 25.89], [5.18, 5.13, 26.18], [3.75, 4.57, 26.93], [5.12, 2.74, 48.57], [1.99, 2.71, 48.96], [2.09, 0.66, 47.08], [4.92, 0.49, 46.79], [5.11, 2.95, 44.62], [2.05, 2.71, 44.75], [2.13, 0.86, 42.68], [4.95, 0.55, 42.68], [5.04, 3.05, 40.61], [2.05, 2.74, 40.61], [2.13, 0.86, 38.53], [4.95, 0.55, 38.54], [5.04, 3.05, 36.46], [2.05, 2.74, 36.46], [2.13, 0.86, 34.39], [4.95, 0.55, 34.39], [5.11, 3.03, 32.24], [2.17, 2.73, 32.36], [2.56, 0.84, 30.38], [5.17, 0.71, 30.45], [4.36, 2.7, 27.35], [1.8, 2.29, 28.35], [5.12, 7.13, 48.57], [1.99, 7.1, 48.96], [2.09, 5.05, 47.08], [4.92, 4.88, 46.79], [5.11, 7.33, 44.62], [2.05, 7.1, 44.75], [2.13, 5.24, 42.68], [4.95, 4.94, 42.68], [5.04, 7.44, 40.61], [2.05, 7.13, 40.61], [2.13, 5.24, 38.53], [4.95, 4.94, 38.54], [5.04, 7.44, 36.46], [2.05, 7.13, 36.46], [2.13, 5.24, 34.39], [4.95, 4.94, 34.39], [4.36, 7.3, 30.99], [1.98, 7.08, 32.32], [1.25, 5.17, 28.97], [4.61, 4.7, 30.11], [3.61, 8.25, 28.5], [0.91, 8.33, 28.46], [5.12, 11.51, 48.57], [1.99, 11.49, 48.96], [2.09, 9.44, 47.08], [4.92, 9.27, 46.79], [5.11, 11.72, 44.62], [2.05, 11.48, 44.75], [2.13, 9.63, 42.68], [4.95, 9.32, 42.68], [5.04, 11.82, 40.61], [2.05, 11.52, 40.61], [2.13, 9.63, 38.53], [4.95, 9.32, 38.54], [5.04, 11.82, 36.46], [2.05, 11.52, 36.46], [2.13, 9.63, 34.39], [4.95, 9.32, 34.39], [4.99, 11.87, 32.38], [1.97, 11.51, 32.42], [1.73, 11.67, 29.54], [4.22, 10.71, 29.22], [4.95, 12.44, 27.05], [2.01, 12.92, 26.67]], "largest_force_eV_per_A": 0.067}, "notes_on_the_results": {"warnings": ["The slab of Si₃N₄ carries a field, by which its levels are put 0.32 eV higher at the interface than in its middle. The values are less sure for that.", "Alone, the slab of Si₃N₄ has states deep in its gap, as a face that isn't fully reconstructed does. Its bare levels, the dipole and the work may therefore be far from a real surface's, and so may the line-up where the crystals hardly bond.", "The joined cell has next to no gap in r²SCAN, so the offsets depend on how the states there are filled.", "The joined cell has rearranged, moving an atom of Ge in GeTe by 2.2 Å, and another search could end elsewhere.", "The comparison with measurements had no search of the whole zone, and took every spin–orbit shift from r²SCAN, so it doesn't test how the edges of GeTe are found here."]}, "run_times": ["structure search with the learned potential PET-MAD and D3 (206 atoms): 1,691 s on 16 vCPUs (AMD EPYC).", "r²SCAN+rVV10 potentials and edges of a bulk crystal in our DFT code, 2 runs (2 to 14 atoms): 7 to 11 s each on 16 vCPUs (AMD EPYC).", "HSE06 band edges of a bulk crystal in our DFT code, 2 runs (2 to 14 atoms): 11 to 12 s each on 16 vCPUs (AMD EPYC).", "r²SCAN+rVV10 relaxation of a slab in our DFT code, 5 runs (66 to 206 atoms): 124 to 3,006 s each on 16 vCPUs (AMD EPYC, Intel Xeon).", "r²SCAN+rVV10 single point of a slab in our DFT code, 5 runs (66 to 206 atoms): 50 to 358 s each on 16 vCPUs (AMD EPYC, Intel Xeon).", "HSE06 band edges of Si₃N₄, at listed points and over the zone, in our DFT code (14 atoms): 13 s on 16 vCPUs (Intel Xeon).", "HSE06 band edges of GeTe, at listed points and over the zone, in our DFT code (2 atoms): 11 s on 16 vCPUs (AMD EPYC).", "HSE06 band edges of GeTe over the zone, without and with spin–orbit coupling, each started from r²SCAN, in our DFT code (2 atoms): 110 s on 16 vCPUs (Intel Xeon)."]}